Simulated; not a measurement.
{"film": "amorphous In–Ga–Zn oxide (In:Ga:Zn = 3:1:1)", "defect": "an oxygen vacancy", "series": "Oxygen vacancies in amorphous In–Ga–Zn oxide (In:Ga:Zn = 3:1:1), from site to site", "method": "Plane-wave PAW DFT in our DFT code, at the one k-point (¼, ¼, ¼) and at the film's own fixed lattice. r²SCAN found the structures, with the middle of a smooth cutoff at 330 eV in the searches and then at 540 eV. HSE06, DD-PBE0 and HISS are single points at those structures, at 510 eV. DD-PBE0 has 1/ε∞ = 0.26 of exact exchange, by the film's calculated ε∞, and HISS is a double range-separated hybrid. An even number of electrons was relaxed without spin, and then tested for a lower magnetic state in r²SCAN, but in the hybrids only at saddles with a narrow gap. \"HSE06, relaxed\" is no single point, but has each structure converged again in HSE06. At each charge DFT relaxed starting structures about the site, and for a full shell that stayed there a learned potential proposed more. The lowest form at the site was taken, which needn't be the lowest in the cell. Where hops were searched, it then settled, step by step, into any lower minimum that it reaches with its electrons kept, either over less than 0.2 eV or, if that minimum is no hop away, by a way no higher than its lowest hop. Values are for the settled form unless they say otherwise. A vacancy lies at that O site of the perfect film which is left over when all O are matched to those by the least movement, so it can move while trapped electrons stay on some of the same metals. An ionised one often settles at another site, and its main level then includes that move. Annealing, which wasn't done, would let an ionised one find lower sites and the glass close up further about it, and so raise its levels. A hop moves an O or H by over 1.5 Å to another site, or changes what an H is bonded to. It keeps any trapped electrons at every minimum and saddle on its way, and in r²SCAN has a barrier back of at least 0.15 eV. Its barrier is r²SCAN's highest saddle over the start, with no zero-point energy or correction for images. Where it has several, those within 0.1 eV of that one were tested too, and some lower ones, as where its prefactor is large. Its rate adds the waiting time over any of them that lengthens the wait by a quarter or more in some method. An untested one may still be the slowest. A rate is along that one way, and counts no time in any minimum but the start. A hop's end may fall further. A single hop may be undone, so these aren't the activation energies of diffusion. Climbing-image nudged elastic bands (NEBs) ran towards the likeliest neighbouring minima. A saddle was sought at each hump, and any that converged was relaxed down both sides, until saddles, or NEBs with no hump, joined the two ends, or a few rounds had run. The lowest hops found are given, with each sort of end in turn. Rates are from harmonic transition-state theory with quantum modes and no thermal expansion, times Skodje and Truhlar's tunnelling factor for a parabolic barrier. A prefactor is one saddle's rate divided by exp(−barrier/kT), so it includes the zero-point energy, which the barrier leaves out. Every method's rate has r²SCAN's prefactor, in which any other mode within 15 cm⁻¹ of zero counts as 15. The modes are the whole cell's, at the lower cutoff. Structures and charges are r²SCAN's. In, Ga and Zn count as bonded to O within 2.65, 2.35 and 2.5 Å, and to H within 2.45, 2.2 and 2.25. A bond to O is broken or made if it passes that by 0.15 Å on both sides. Coordinates are in Å from the O, the vacant site, the H or the middle of two H.", "film's_making": "The film is modelled by 8 cubic, periodic and stoichiometric cells of 168 atoms, with no surface and no hydrogen of their own. A learned potential cooled each from a melt, at 10 K/ps from 1,900 to 700 K, at no pressure. r²SCAN relaxed the cells to zero pressure, though a cube keeps a shear stress of about 1 GPa, and aged them: it put a vacancy (neutral, and +2) or a proton at each O, or a hydride beside each metal atom, relaxed, undid that and relaxed again, and kept any form that was over 0.04 eV lower with no O–O or metal–metal bond. A wider search can still find lower ones. A sputtered or ALD film isn't made so, and its structure may differ.", "known_errors": "At 34 sites r²SCAN's search was repeated with twice the effort and another seed. Of their 50 lowest barriers, 37 stayed within 0.05 eV. The rest moved by a median of 24%, and three several-fold, mostly as the defect began in another form. At the full cutoff and with opposite finite differences, 12 hops' r²SCAN prefactors moved by 0.08 of a decade (root mean square; 20%), but the harmonic approximation itself wasn't tested. Converged again in cells eight times as large, in r²SCAN at the lower cutoff, 61 barriers moved by 0.10 eV (root mean square; 12% of their mean), and most where the defect rearranges the film widely. Nine more had saddles whose filled level lay over r²SCAN's conduction edge or within 0.3 eV of it, and at least four of those ionised. Even with their electrons kept at the defect, the nine fell by 25% on average (17% in HSE06 at those structures), and two by over 75%. At the same structures, 31 r²SCAN barriers differed in VASP by 0.05 eV (root mean square; 6%). Against the RPA at the same structures, 36 barriers of defects with H were on average 12% lower in r²SCAN, and 7 to 8% in HSE06 and DD-PBE0, while HISS's scattered by 12%. For 24 of bare vacancies, the root mean square difference was 5% in HSE06 and DD-PBE0, 10% in r²SCAN and 14% in HISS. ", "lab_check": "We found no measured barrier or rate that is known to be this defect's, so these values are unchecked. Models of films' anneals and transistors' drift that were built on like calculations have missed their tests against measurements.", "cell": {"atoms": "In42 Ga14 Zn14 O98", "side_Å": 12.97, "film's_density_g/cm³": 6.27}, "site": "cell 8, site 110 (In2Zn2), an O that was chosen at random, apart from its cell's others", "charges": [{"charge": "+2", "start": {"vacant_O_site_in_the_perfect_film": {"its_metals_(and_how_many_O_each_has)": "Zn at 1.94 Å (5 O), Zn at 1.95 Å (4 O), In at 2.17 Å (6 O), In at 2.40 Å (6 O)", "Bader_charge_e": -1.3, "electron's_potential_energy_over_the_mean_at_O_eV": 0.33}}, "search": "13 relaxations at neighbouring places, 19 NEBs and 23 saddles", "hops": [{"hop": "the vacancy moves", "saddles_on_the_way": 2, "at_the_highest": "a rearrangement on the way", "film's_change": {"furthest_move": "O by 2.57 Å", "move_over_0.5_Å": "1 O and 2 Zn", "bonds_broken": "1 In–O and 1 Zn–O", "bonds_made": "2 In–O and 1 Zn–O"}, "saddle": {"its_unstable_mode_moves_most": "O", "moving_O's_metals": "Zn at 1.93 Å (5 O), Zn at 1.97 Å (4 O), In at 2.08 Å (5 O)", "atoms_within_3.5_Å_of_the_moving_O_xyz": "O 0.00 0.00 0.00; Zn -0.83 1.74 0.05; Zn 0.55 -1.58 -1.03; In 0.00 -0.38 2.05; O -0.98 1.61 2.11; O 1.69 -1.51 1.70; Zn 2.78 -0.34 0.82; O -1.31 1.73 -1.97; O -0.50 -1.19 -2.69; Ga -1.87 -0.02 -2.45; O -1.76 -1.39 2.17; In -2.82 -1.53 0.43; O 2.25 -1.53 -2.12; O -1.65 -2.99 -0.54", "imaginary_wavenumber_cm⁻¹": 79}, "end": {"metals_about_the_emptied_site": "In2GaZn2"}, "end_over_the_start_eV": {"r²SCAN": -0.27, "HSE06": -0.26, "DD-PBE0": -0.25, "HISS": -0.27, "HSE06, relaxed": -0.25}, "barrier_eV": {"r²SCAN": 0.22, "HSE06": 0.16, "DD-PBE0": 0.16, "HISS": 0.08, "HSE06, relaxed": 0.17}, "barrier's_range_across_methods": {"eV": 0.14, "percent_of_their_mean": 86}, "zero-point_change_eV": 0.03, "other_saddles_that_slow_it": [{"over_r²SCAN's_highest_eV": {"r²SCAN": -0.1, "HSE06": -0.06, "DD-PBE0": -0.06, "HISS": 0.01}, "imaginary_wavenumber_cm⁻¹": 70, "zero-point_change_eV": 0.0, "prefactor_THz": {"100 °C": 1.9, "250 °C": 2.0, "400 °C": 2.1}}], "rates": {"100 °C": {"prefactor_THz": 0.74, "log10_of_the_rate_per_second": {"r²SCAN": 8.9, "HSE06": 9.7, "DD-PBE0": 9.7, "HISS": 10.5, "HSE06, relaxed": 9.6}, "range_in_decades": 1.6}, "250 °C": {"prefactor_THz": 0.86, "log10_of_the_rate_per_second": {"r²SCAN": 9.8, "HSE06": 10.3, "DD-PBE0": 10.4, "HISS": 10.9, "HSE06, relaxed": 10.3}, "range_in_decades": 1.1}, "400 °C": {"prefactor_THz": 0.93, "log10_of_the_rate_per_second": {"r²SCAN": 10.3, "HSE06": 10.7, "DD-PBE0": 10.7, "HSE06, relaxed": 10.7}, "range_in_decades": 0.4}}, "notes": ["No rate is given where the highest saddle counted, with its zero-point energy, is under 2kT, or where it would pass kT/h, as the theory then fails.", "Its rates count the other saddle given too, while the barrier and the prefactor beside them are those of r²SCAN's highest alone. A height over it is from single points at both saddles, as the search left them, with spin tested only at a narrow gap. Relaxed HSE06 takes HSE06's."]}, {"hop": "the vacancy moves", "saddles_on_the_way": 3, "film's_change": {"furthest_move": "O by 2.59 Å", "move_over_0.5_Å": "3 O, 1 Zn and 1 In", "bonds_broken": "2 In–O and 3 Zn–O", "bonds_made": "2 In–O, 1 Ga–O and 3 Zn–O"}, "saddle": {"its_unstable_mode_moves_most": "O", "moving_O's_metals": "Zn at 1.95 Å (4 O), In at 2.06 Å (4 O), Zn at 2.30 Å (5 O), In at 2.55 Å (5 O)", "atoms_within_3.5_Å_of_the_moving_O_xyz": "O 0.00 0.00 0.00; Zn 0.67 -1.69 0.69; In -0.99 0.89 -1.56; Zn -2.03 0.16 1.09; In 2.45 0.20 -0.68; O -2.85 0.20 -0.87; O -0.40 2.78 -1.02; O 2.41 1.64 0.74; O 2.59 -1.38 0.72; O 0.72 -2.88 -0.96; O -2.49 -1.81 0.96; O -2.35 2.14 1.09; In 1.37 1.75 2.57", "imaginary_wavenumber_cm⁻¹": 106}, "end": {"metals_about_the_emptied_site": "In3"}, "end_over_the_start_eV": {"r²SCAN": 0.26, "HSE06": 0.37, "DD-PBE0": 0.37, "HISS": 0.45, "HSE06, relaxed": 0.35}, "barrier_eV": {"r²SCAN": 0.53, "HSE06": 0.64, "DD-PBE0": 0.65, "HISS": 0.8, "HSE06, relaxed": 0.63}, "barrier's_range_across_methods": {"eV": 0.27, "percent_of_their_mean": 42}, "zero-point_change_eV": -0.02, "rates": {"100 °C": {"prefactor_THz": 1.4, "log10_of_the_rate_per_second": {"r²SCAN": 5.0, "HSE06": 3.5, "DD-PBE0": 3.4, "HISS": 1.4, "HSE06, relaxed": 3.6}, "range_in_decades": 3.7}, "250 °C": {"prefactor_THz": 1.3, "log10_of_the_rate_per_second": {"r²SCAN": 7.0, "HSE06": 5.9, "DD-PBE0": 5.8, "HISS": 4.4, "HSE06, relaxed": 6.0}, "range_in_decades": 2.6}, "400 °C": {"prefactor_THz": 1.2, "log10_of_the_rate_per_second": {"r²SCAN": 8.1, "HSE06": 7.3, "DD-PBE0": 7.2, "HISS": 6.1, "HSE06, relaxed": 7.3}, "range_in_decades": 2.0}}}, {"hop": "the vacancy moves", "saddles_on_the_way": 1, "film's_change": {"furthest_move": "O by 2.38 Å", "move_over_0.5_Å": "1 O and 2 Zn", "bonds_broken": "2 In–O and 1 Zn–O", "bonds_made": "1 In–O and 2 Zn–O"}, "saddle": {"its_unstable_mode_moves_most": "O", "moving_O's_metals": "In at 2.05 Å (5 O), In at 2.06 Å (5 O)", "atoms_within_3.5_Å_of_the_moving_O_xyz": "O 0.00 0.00 0.00; In -0.01 0.47 1.99; In 1.00 -1.21 -1.34; O -0.79 2.44 1.15; O -1.81 1.74 -1.55; O 1.62 -2.47 0.29; In -2.12 -0.20 -2.09; O -0.73 -1.59 -2.51; In 1.72 2.58 0.33; O 0.82 -1.47 2.69; Ga -2.29 2.28 0.10; Zn 0.26 -2.97 1.46; O 1.81 1.63 2.32; O 1.28 2.72 -1.64", "imaginary_wavenumber_cm⁻¹": 118}, "end": {"metals_about_the_emptied_site": "In3"}, "end_over_the_start_eV": {"r²SCAN": -0.24, "HSE06": -0.23, "DD-PBE0": -0.22, "HISS": -0.14}, "barrier_eV": {"r²SCAN": 0.54, "HSE06": 0.57, "DD-PBE0": 0.58, "HISS": 0.67, "HSE06, relaxed": 0.57}, "barrier's_range_across_methods": {"eV": 0.12, "percent_of_their_mean": 21}, "zero-point_change_eV": -0.02, "rates": {"100 °C": {"prefactor_THz": 9.9, "log10_of_the_rate_per_second": {"r²SCAN": 5.6, "HSE06": 5.3, "DD-PBE0": 5.1, "HISS": 4.0, "HSE06, relaxed": 5.3}, "range_in_decades": 1.7}, "250 °C": {"prefactor_THz": 9.3, "log10_of_the_rate_per_second": {"r²SCAN": 7.7, "HSE06": 7.5, "DD-PBE0": 7.4, "HISS": 6.5, "HSE06, relaxed": 7.5}, "range_in_decades": 1.2}, "400 °C": {"prefactor_THz": 9.1, "log10_of_the_rate_per_second": {"r²SCAN": 8.9, "HSE06": 8.7, "DD-PBE0": 8.6, "HISS": 8.0, "HSE06, relaxed": 8.7}, "range_in_decades": 0.9}}, "notes": ["At the end, relaxing in HSE06 led to another structure, with a move of 0.6 Å, so that has no value."]}]}, {"charge": "0", "start": {"vacant_O_site_in_the_perfect_film": {"its_metals_(and_how_many_O_each_has)": "Zn at 1.94 Å (5 O), Zn at 1.95 Å (4 O), In at 2.17 Å (6 O), In at 2.40 Å (6 O)", "Bader_charge_e": -1.3, "electron's_potential_energy_over_the_mean_at_O_eV": 0.33}, "trapped_electrons": {"of_the_highest_filled_level": "Zn with 4 O has 20% (and gains 0.51 e), Zn with 3 O has 19% (and gains 0.49 e)", "closest_of_those_metals": "Zn–Zn at 2.73 Å, against 3.69 in the perfect film"}}, "search": "14 relaxations at neighbouring places, 11 NEBs and 16 saddles", "ionising": "It can give electrons to the conduction band. In r²SCAN the lowest such way found has its top 0.15 eV over the start. That is only an upper bound, and has no rate, since the band lies well over its true edge at this k-point.", "hops": "None with a converged saddle and its electrons trapped all the way was found within about 3.5 eV, which doesn't show that there is none."}], "note_on_the_runs": "A run of rough relaxations has up to four, with the time of all and the steps of the longest.", "run_times": ["rough r²SCAN relaxations of a search, in our DFT code, 8 runs (167 atoms): 121 to 498 s each on 8 vCPUs (AMD EPYC).", "rough r²SCAN bands, with their saddles and descents, in our DFT code, 30 runs (167 atoms): 335 to 1,371 s each on 8 vCPUs (AMD EPYC).", "r²SCAN saddle search and single point, in our DFT code, 4 runs (167 atoms): 317 to 754 s each on 8 vCPUs (AMD EPYC, Intel Xeon).", "single points in HSE06, DD-PBE0, HISS, with the search for lower states, in our DFT code (167 atoms): 67 s on one H100.", "HSE06 saddle search and single point, in our DFT code (167 atoms): 31 s on one H100.", "r²SCAN relaxation and single point, in our DFT code, 3 runs (167 atoms): 257 to 281 s each on 8 vCPUs (AMD EPYC).", "single points in HSE06, DD-PBE0, HISS, with the search for lower states, in our DFT code, 5 runs (167 atoms): 39 to 55 s each on one H200.", "HSE06 relaxation and single point, in our DFT code, 3 runs (167 atoms): 21 to 37 s each on one H200.", "the whole cell's rough r²SCAN force constants, by finite differences, in our DFT code, 3 runs (167 atoms): 172 to 182 s each on one H200.", "the whole cell's rough r²SCAN force constants, by finite differences, in our DFT code, 2 runs (167 atoms): 197 to 210 s each on one H100.", "HSE06 saddle search and single point, in our DFT code, 2 runs (167 atoms): 27 to 30 s each on one H200.", "single points in r²SCAN, HSE06, DD-PBE0, HISS, with the search for lower states, in our DFT code, 2 runs (167 atoms): 41 to 62 s each on one H100."]}